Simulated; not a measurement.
{"formula": "Fr2NaGdI6", "space_group": "Fm-3m", "property": "magnetic ground state among collinear orders", "method": {"name": "r²SCAN+rVV10", "program": "dft", "known_error": "On compounds whose moments are Gd's in our tests, it told rightly whether a magnet has a net moment or is an antiferromagnet in 74 of 88, and gave a net moment to 14 of the 68 antiferromagnets."}, "notes": ["The moments are spins alone, and a site's is that within a sphere whose radius is about 0.4 of its atom's shortest bond.", "The values with spin–orbit coupling rest on a further run, with no atom moved and the spins started along c. All the others leave it out.", "Nearly all the compounds of Fr from which the hull is built are copies of like elements' compounds, so a missing competing phase is likelier than usual.", "The gap of a halide in r²SCAN+rVV10 is typically 25 to 35% too narrow, by our tests.", "With spin–orbit coupling a gap in r²SCAN+rVV10 is usually too narrow, so it needn't be nearer the real one than the gap without."], "caution": "Some of these results are doubtful; see the notes after them.", "values": {"magnetic_order": "ferromagnetic", "kind_of_order_is_decided_in_this_method": false, "net_moment_μB_per_formula_unit": 7.0, "magnetisation_T": 0.18, "site_moments_μB": {"Gd": 7.0}, "with_spin_orbit": {"sizes_of_spin_moments_μB": {"Gd": 6.97}, "net_spin_moment_μB_per_formula_unit": 6.97}, "without_it_on_the_same_k_points": {"sizes_of_spin_moments_μB": {"Gd": 7.0}, "net_spin_moment_μB_per_formula_unit": 7.0}, "list_of_orders": [{"order": "spins opposed in 2/3 of the Gd–Gd pairs at 8.61 Å", "energy_meV_per_magnetic_atom": -0.2}, {"order": "spins opposed in half of the Gd–Gd pairs at 8.61 Å", "energy_meV_per_magnetic_atom": -0.1}, {"order": "parallel spins", "energy_meV_per_magnetic_atom": 0}]}, "structure": {"cell": {"a": 12.179}, "sites": [["Fr", "8c", 0.25, 0.25, 0.25], ["Na", "4a", 0, 0, 0], ["Gd", "4b", 0.5, 0.5, 0.5], ["I", "24e", 0.252, 0, 0]], "relaxed_in": "r²SCAN+rVV10", "starting_structure": "a guess, made by putting other elements into another crystal's structure, with its cell estimated from like compounds, by learned potentials and a fit to DFT's volumes"}, "ground_state": {"method": "r²SCAN+rVV10", "program": "dft", "energy_above_hull_meV_per_atom": 2}, "notes_on_the_results": {"notes": ["By their coarse meshes of k-points, the list's energies can be several meV off.", "The magnetic order is undecided, since the lowest states are too close to rank with confidence. One of them has opposed spins and no net moment, and the values are for another. The spins lie 8.6 Å or more apart and hardly couple, so they would be paramagnetic at all but the lowest temperatures.", "No state is clearly lower than this one, of those found from three collinear starts. The list's distances and energies, per Gd, are from rougher runs with fewer k-points, on the structure relaxed from parallel spins. With the full k-points, and relaxed only where that promised a gain, the best other state lies 0.1 meV per Gd lower. That is so slight that parallel spins are shown by convention."]}}